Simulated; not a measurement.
{"formula": "Rb6Pd3Br4Cl8", "space_group": "Amm2", "property": "effective masses", "method": {"name": "r²SCAN+rVV10 without spin–orbit coupling or phonons, as the bare bands' conductivity masses, averaged over each edge's carriers at 300 K", "program": "The DFT code and BoltzTraP2 26.3.1"}, "notes": ["A carrier's mass is the harmonic mean over directions.", "The distance to the next band is the least at one k-point, among the states within 0.1 eV of the edge.", "Values are capped at 50 mₑ. A heavier mass is only rough, and the interpolation's noise can make it far too light.", "Coordinates of k are in the reciprocal axes of the conventional cell.", "The remaining notes are on the crystal's structure and ground state.", "In our tests on compounds of Rh, Ir, Pd, Pt or Au with oxygen or a halogen, the gap in r²SCAN+rVV10 was typically 30 to 50% narrower than HSE06's, which may itself be too wide."], "caution": "Some of these results are doubtful; see the notes after them.", "structure": {"cell": {"a": 4.326, "b": 31.913, "c": 9.927}, "sites": [["Rb", "4d", 0, 0.0843, 0.0009], ["Rb", "4d", 0, 0.0858, 0.5], ["Rb", "4d", 0, 0.2448, 0.4893], ["Pd", "2b", 0.5, 0, 0.2509], ["Pd", "4e", 0.5, 0.1674, 0.7468], ["Br", "2b", 0.5, 0, 0.0029], ["Br", "2b", 0.5, 0, 0.4984], ["Br", "4e", 0.5, 0.1692, 0.993], ["Cl", "4e", 0.5, 0.0727, 0.2507], ["Cl", "4e", 0.5, 0.0949, 0.751], ["Cl", "4e", 0.5, 0.1658, 0.5115], ["Cl", "4e", 0.5, 0.2401, 0.7415]], "relaxed_in": "r²SCAN+rVV10", "starting_structure": "a guess, made by putting other elements into another crystal's structure, and relaxing or resizing it with learned potentials"}, "values": {"electron_mass_mₑ": 1.1, "electron_masses_by_direction_mₑ": {"along c": 0.66, "along b": 0.82, "along a": 10}, "electron_density_of_states_mass_mₑ": 1.6, "effective_density_of_conduction_states_at_300_K_per_cm3": 5.3e+19, "conduction_bottom_at": "zone-boundary point k = (0, 1, 0)", "distance_to_the_next_conduction_band_eV": 0.19, "hole_mass_mₑ": 5.8, "hole_masses_by_direction_mₑ": {"along a": 2.0, "along c": "over 50", "along b": "over 50"}, "hole_density_of_states_mass_mₑ": 5.6, "effective_density_of_valence_states_at_300_K_per_cm3": 3.3e+20, "valence_top_at": "zone-boundary point k = (0, 1, 0)", "distance_to_the_next_valence_band_eV": 0.11}, "ground_state": {"method": "r²SCAN+rVV10", "program": "dft", "energy_above_hull_meV_per_atom": 1, "magnetic_order": "none"}, "notes_on_the_results": {"notes": ["Holes, whose edge lies at the zone-boundary point k = (0, 1, 0): 1.97 mₑ along a, 180 along c and over 21000 along b, with a harmonic mean of 5.84. Their density-of-states mass, with all bands and valleys, is 5.60 mₑ. At the edge's own wavevector, the next band lies 0.14 eV lower. Among the states within 0.1 eV of the edge, that vertical distance falls to about 0.11 eV.", "The gap of these bands, 1.56 eV, is well under HSE06's with spin–orbit coupling, 2.71, so their edges may be other states than the real ones, or have other shapes."], "on_the_method": {"known_error": "We have no test on bands as narrow as its holes', whose masses depend strongly on the functional, and whose real carriers often hop as small polarons."}}, "run_times": {"this_property": ["r²SCAN+rVV10 single point with band energies, 6 runs (21 atoms, 18 k-points): from 23 s (bands at 24 k-points) to 3.0 min (bands at 247 k-points) on 16 vCPUs, summing to 10 min.", "r²SCAN+rVV10 single point with band energies (21 atoms, 18 k-points, bands at 2 k-points): 38 s on 4 vCPUs (Intel Xeon).", "BoltzTraP2, band interpolation and Boltzmann transport (21 atoms, 13 bands, 491 irreducible k-points): 9 s on 4 vCPUs (Intel Xeon).", "Together these used 2.7 vCPU-hours."]}}